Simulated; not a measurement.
{"material": "amorphous Mg₅₃Si₄₇ oxynitride with 5% N", "family": "silicate, aluminate and oxynitride glasses", "design": {"Al": 0, "Mg": 53, "Sr": 0, "La": 0, "Y": 0, "Sc": 0, "Ta": 0, "Ti": 0, "nitrogen": 5}, "nominal_atomic_percent": {"Mg": 21.77, "Si": 19.31, "O": 55.97, "N": 2.95}, "method": "One small cell of this glass, which a learned potential quenched from the melt. r²SCAN in the DFT code relaxed the atoms without spin, in a cell whose volume the potential had set, and HSE06 was run on the result. A gap lies between a cell's highest filled and lowest empty levels at Γ, so tail and defect states count. The formation energy is from the elements' crystals and O₂ and N₂ molecules, with no correction. The quench is many orders of magnitude faster than any real melt's, and the glass has no hydrogen or pores, so a deposited film may be denser or lighter. This composition may crystallise, unmix or lose nitrogen when it is really melted.", "check_against_measurements": "None of these values has been checked against measurements.", "atoms_in_the_cell": {"Mg": 17, "N": 2, "O": 44, "Si": 15}, "shows_crystalline_order": false, "formation_energy_ev_per_atom": -2.84, "r2scan_gap_ev": 3.997, "hse06_gap_ev": 4.959, "relaxation": {"converged": true, "steps": 7, "energy_change_ev": -0.118, "largest_force_left_ev_per_angstrom": 0.036}, "structure_from_the_learned_potential": {"cubic_cell_side_angstrom": 9.874, "positions_angstrom": {"Mg": [[1.192, 2.5, 8.551], [4.454, 1.691, 7.744], [1.674, 1.759, 5.627], [6.909, 5.609, 1.098], [4.297, 2.843, 1.01], [9.123, 0.284, 0.4], [0.545, 8.892, 3.527], [9.655, 5.062, 3.237], [1.732, 4.996, 0.755], [7.667, 5.848, 6.774], [2.915, 4.707, 3.67], [4.018, 7.423, 8.775], [2.741, 6.81, 5.561], [7.169, 8.107, 2.806], [6.663, 2.73, 5.814], [6.934, 1.583, 2.525], [1.988, 2.356, 2.587]], "N": [[4.843, 0.774, 9.779], [9.719, 5.873, 6.857]], "O": [[6.319, 6.996, 5.665], [1.142, 8.307, 7.291], [2.852, 2.913, 4.42], [0.383, 3.586, 0.119], [4.911, 1.843, 5.672], [4.935, 8.694, 4.388], [5.083, 2.249, 2.946], [6.163, 2.867, 7.784], [6.402, 6.273, 3.085], [2.937, 4.004, 1.892], [4.864, 5.143, 7.883], [2.83, 5.866, 9.266], [2.525, 1.323, 1.074], [8.261, 4.452, 1.86], [2.484, 5.193, 6.794], [2.533, 0.811, 7.197], [0.323, 3.217, 2.732], [7.324, 5.25, 8.603], [8.436, 8.928, 4.147], [0.395, 0.73, 4.583], [8.332, 7.917, 7.469], [0.216, 8.852, 1.573], [3.197, 0.64, 3.945], [6.105, 9.328, 6.839], [0.525, 0.6, 8.809], [6.776, 4.621, 5.256], [0.157, 7.15, 9.366], [3.131, 3.22, 8.553], [8.442, 1.869, 1.239], [8.447, 0.497, 6.532], [1.193, 5.208, 4.668], [8.122, 7.186, 1.339], [4.256, 5.732, 4.582], [5.594, 8.014, 9.693], [0.696, 6.246, 1.919], [3.977, 7.8, 6.762], [3.687, 8.942, 1.91], [6.713, 9.664, 1.686], [5.671, 4.086, 0.344], [7.468, 9.831, 9.049], [2.314, 8.078, 4.062], [2.727, 9.011, 9.298], [0.785, 3.212, 6.656], [7.641, 1.651, 4.379]], "Si": [[0.932, 4.777, 6.25], [7.606, 9.371, 7.482], [6.082, 4.243, 8.643], [9.832, 7.245, 7.763], [6.093, 9.495, 0.179], [8.674, 0.51, 4.876], [9.69, 7.335, 1.079], [3.445, 0.098, 0.619], [3.546, 8.976, 3.53], [5.882, 5.786, 4.53], [5.281, 8.237, 5.949], [1.712, 9.619, 8.117], [3.307, 4.787, 8.161], [4.18, 1.952, 4.261], [9.25, 3.26, 1.384]]}}, "structure_relaxed_by_dft": {"cubic_cell_side_angstrom": 9.874, "positions_angstrom": {"Mg": [[1.141, 2.562, 8.559], [4.426, 1.719, 7.754], [1.641, 1.755, 5.62], [6.952, 5.584, 1.016], [4.256, 2.86, 0.998], [9.068, 0.305, 0.414], [0.564, 8.855, 3.509], [9.645, 5.042, 3.251], [1.716, 5.068, 0.746], [7.654, 5.846, 6.842], [2.946, 4.694, 3.658], [3.987, 7.472, 8.771], [2.821, 6.767, 5.531], [7.16, 8.099, 2.771], [6.66, 2.701, 5.816], [6.914, 1.611, 2.509], [1.955, 2.415, 2.555]], "N": [[4.83, 0.813, 9.789], [9.722, 5.881, 6.865]], "O": [[6.337, 6.956, 5.698], [1.121, 8.352, 7.323], [2.826, 2.882, 4.387], [0.389, 3.617, 0.161], [4.886, 1.859, 5.678], [4.967, 8.641, 4.366], [5.059, 2.239, 2.949], [6.187, 2.818, 7.783], [6.429, 6.278, 3.11], [2.909, 4.042, 1.872], [4.899, 5.086, 7.845], [2.884, 5.879, 9.261], [2.534, 1.345, 1.104], [8.264, 4.473, 1.871], [2.496, 5.208, 6.802], [2.496, 0.844, 7.222], [0.276, 3.202, 2.766], [7.342, 5.188, 8.644], [8.444, 8.887, 4.123], [0.385, 0.697, 4.566], [8.333, 7.912, 7.545], [0.171, 8.867, 1.566], [3.209, 0.593, 3.985], [6.139, 9.297, 6.8], [0.505, 0.648, 8.848], [6.835, 4.593, 5.26], [0.205, 7.11, 9.388], [3.099, 3.245, 8.565], [8.415, 1.906, 1.223], [8.474, 0.468, 6.516], [1.221, 5.221, 4.668], [8.086, 7.209, 1.261], [4.305, 5.673, 4.597], [5.582, 8.044, 9.652], [0.653, 6.277, 1.956], [3.995, 7.801, 6.745], [3.728, 8.956, 1.919], [6.728, 9.677, 1.65], [5.66, 4.055, 0.334], [7.441, 0.007, 9.019], [2.345, 8.032, 4.043], [2.705, 9.042, 9.326], [0.765, 3.234, 6.629], [7.627, 1.605, 4.374]], "Si": [[0.958, 4.801, 6.253], [7.62, 9.368, 7.477], [6.094, 4.188, 8.648], [9.846, 7.248, 7.789], [6.077, 9.525, 0.151], [8.666, 0.465, 4.855], [9.665, 7.348, 1.081], [3.447, 0.123, 0.641], [3.57, 8.952, 3.535], [5.931, 5.754, 4.543], [5.312, 8.208, 5.931], [1.683, 9.664, 8.153], [3.342, 4.793, 8.16], [4.162, 1.932, 4.26], [9.238, 3.28, 1.401]]}}, "run_times": ["a learned potential's quench at 7 K/ps in LAMMPS, 4 melts to a run, 4 runs (399 to 402 atoms): 3,713 to 4,321 s each on 4 vCPUs (AMD EPYC).", "a learned potential's quench of 6 small cells in LAMMPS (78 atoms): 235 s on 4 vCPUs (AMD EPYC).", "r²SCAN relaxation, 6 runs (78 to 80 atoms): 22 to 60 s each on 16 vCPUs (AMD EPYC, Intel Xeon).", "r²SCAN single point, 6 runs (78 to 80 atoms): 6 to 27 s each on 16 vCPUs (AMD EPYC, Intel Xeon).", "HSE06 single point, 6 runs (78 to 80 atoms): 14 to 36 s each on 16 vCPUs (AMD EPYC, Intel Xeon)."]}